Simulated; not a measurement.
{"material": "P-3m1 Sb₂Te(0001) on I4/mmm Ca₂ZnN₂(001)", "family": "metals on semiconductors and insulators", "design": {"substrate": "Ca2ZnN2", "film": "Sb2Te", "fit": 1}, "method": "One abrupt interface between two stoichiometric slabs in vacuum, at 0 K, with the film strained to the substrate. Indices are on the axes of each space group's standard setting. Each crystal was relaxed beforehand in r²SCAN+rVV10 in VASP. The learned potential PET-MAD ranked its faces and endings, and with D3 chose the arrangement, and but for magnetic metals and some other magnets set the film's thinning and inner displacements and each slab's far face, which DFT holds as they are. r²SCAN+rVV10 in our DFT code (PAW, 480 eV, dipole correction) relaxed up to 6 Å on each side of the interface, and the same atoms of each slab alone, for up to three pairs of endings. The values are those of the pair with the highest work of separation less the cost of its two cuts, which is the potential's less what the bare slabs gain in DFT. Band edges are those of the unstrained bulk crystals in HSE06, plus any spin–orbit shift from r²SCAN in VASP, lined up by the atoms' potentials in each slab's middle, and followed to the interface along any field there.", "check_against_measurements": {"summary": "The barriers were compared with published measurements on 249 pairs, whatever face was measured and with a pair's two barriers related by its measured gap, and were 0.45 eV off for electrons and 0.53 for holes (root mean square), with the largest misses on wide gaps. Their differences between two substrates under one metal beat predicting none, though for electrons only narrowly without the gaps of over 5 eV, but those between two metals on one substrate didn't: they were 0.44 eV off against 0.38, though 70% of those measured at 0.2 eV or more had the right sign. The works were compared with those of 62 pairs, mostly from liquid drops on ceramics or glass and then raised by 28% (the median by which the solid metals' calculated surface energies exceed their liquids' measured surface tensions), and were 0.76 J/m² too high on average, most of all on nitrides, SiC and diamond, and their differences were worse than predicting none (1.04 against 0.54 J/m²). The dipole is unchecked. Where two metals' barriers were calculated to differ by 0.65 eV or more, the measured difference was typically a third of that, so a ranking of metals is the calculation's, and may not hold in real contacts. The 25 electron barriers that were calculated at 0.6 eV or less, with 1.5 eV or more for holes, were 0.5 eV too low on average. About a fifth of the library was added after this comparison: most of its magnets, ordered alloys and semimetals, every crystal of over 24 atoms, and those with Pr, Nd or a noble gas. Eleven electron barriers with those metals, seven of them Cr's, were then 0.77 eV off, or 0.43 without Cr on BN, which was 2.2 eV too low. Three more were stopped unfinished.", "properties": {"electron barrier": {"bar": "missed, with an error in a change of substrate of 0.63 eV, against a bar of 0.40 and 1.31 for predicting no change", "least_change_taken_as_resolved": "0.65 eV"}, "hole barrier": {"bar": "missed, with an error in a change of substrate of 0.80 eV, against a bar of 0.40 and 1.71 for predicting no change", "least_change_taken_as_resolved": "0.8 eV"}}, "failed": {"a barrier's change between two metals on one substrate": "an error of 0.44 eV, against a bar of 0.40 and 0.38 for predicting no change", "work of separation": "an error in a change of 1.04 J/m², against a bar of 0.45 and 0.54 for predicting no change"}}, "known_limit": "Against measurements of liquid metals on crystals with a gap, this method's works of separation did worse than predicting no change. They are those of ideal, clean faces, and can be many times the measured ones, above all on diamond, SiC and nitrides. Our DFT code often warns that a k-mesh, which is shifted off Γ, lacks the crystal's symmetry. For 107 bulk crystals with that warning, the HSE06 gaps were within 0.1 eV of VASP's. Its effect on the slabs is untested.", "warnings": ["Nothing tests how far the two crystals would react in time, or whether this interface could be grown. Other faces, endings or oxygen contents can give very different values."], "caution": "Some of these results are doubtful; see the notes after them.", "substrate": {"formula": "Ca2ZnN2", "space_group": "I4/mmm", "lattice_lengths_A": [3.563, 3.563, 12.53], "face": "(001)", "cells_in_the_ending": 1, "outer_planes_before_relaxing": "CaN, Zn at 2.0 Å", "on_the_relaxed_bare_face": "each element's outermost atom lies at a depth of 0.0 Å for Ca, 0.2 Å for N and 2.0 Å for Zn", "hse06_gap_eV": 1.6, "r2scan_rvv10_gap_without_spin_orbit_coupling_eV": 0.94, "spin_orbit_coupling_included": true, "bare_ionisation_energy_eV": 2.52, "bare_electron_affinity_eV": 0.93}, "film": {"formula": "Sb2Te", "space_group": "P-3m1", "lattice_lengths_A": [4.316, 4.316, 17.768], "face": "(0001)", "cells_in_the_ending": 1, "outer_planes_before_relaxing": "Te, Sb at 1.7 Å", "on_the_relaxed_bare_face": "each element's outermost atom lies at a depth of 0.0 Å for Te and 1.7 Å for Sb", "note": "The lattice lengths are the unstrained crystal's, and the bare levels the strained film's.", "bare_work_function_eV": 4.15}, "fit": "5 cells of Sb₂Te(0001) on 6 of Ca₂ZnN₂(001), with [1-100] along [010], in 76.2 Å² and 165 atoms; the film is strained by −0.9% and −4.7% in the plane and +4.5% along its normal", "values": {"electron_barrier_eV": 1.23, "hole_barrier_eV": 0.37, "work_of_separation_J_per_m2": 0.55, "shortest_distance_across_A": 3.2, "interface_dipole_eV": 1.99}, "standard_errors": {"work_of_separation_J_per_m2": 0.01, "electron_barrier_eV": 0.2, "hole_barrier_eV": 0.2, "interface_dipole_eV": 0.2, "shortest_distance_across_A": 0.06}, "definitions": {"electron_barrier_eV": "The substrate's conduction edge less the Fermi level.", "hole_barrier_eV": "The Fermi level less the substrate's valence edge.", "work_of_separation_J_per_m2": "The energy to part the interface into two relaxed slabs, with the film still strained.", "shortest_distance_across_A": "The shortest distance between an atom of the substrate and one of the film.", "interface_dipole_eV": "How far joining raises the film's levels against the substrate's, from where a common vacuum level puts them.", "standard_errors": "Rough allowances for tied endings, a field in a slab, charge in r²SCAN's bands or a semimetal's gap on the k-mesh. They aren't statistical, and leave out the method's own error."}, "search": ["the learned potential PET-MAD, with D3's dispersion, relaxed 32 placings of 2 pairs of endings, and has a work of separation of 0.60 J/m² for this one", "Ca₂ZnN₂ ends, before relaxing and in one cell of its face, in CaN, Zn at 2.0 Å", "Sb₂Te ends, before relaxing and in one cell of its face, in Te, Sb at 1.7 Å"], "other_endings": ["in the same DFT with Sb₂Te ending in Sb, Sb at 1.5 Å, which ranks 0.02 J/m² behind: electron barrier 1.22 eV, hole barrier 0.38 eV, dipole +1.99 eV and work of separation 0.53 J/m², with a bare work function of 4.14 eV for Sb₂Te and Sb–Ca nearest across (its joined cell's furthest atom, of Sb, moved 0.16 Å; less sure, for charge in r²SCAN's own bands)", "another pair of endings ties with the first, in this ranking or in the potential's alone, so its values could have come first"], "bonding": "shortest distance across 3.20 Å (Te–N, the film's atom first); contacts within 1.17 times their covalent radii and 0.7 Å of both atoms' shortest: Te–Ca 10.5 per nm² at 3.44–3.57 Å", "structure": {"cell_A": [[-7.127, 0.0, 0.0], [-3.563, -10.69, 0.0], [0.0, 0.0, 56.0]], "symbols": "Ca N Zn N Ca Ca N Zn N Ca Ca N Zn N Ca Ca N Zn N Ca Ca N Zn N Ca Ca N Zn N Ca Ca N Zn N Ca Ca N Zn N Ca Ca N Zn N Ca Ca N Zn N Ca Ca N Zn N Ca Ca N Zn N Ca Ca N Zn N Ca Ca N Zn N Ca Ca N Zn N Ca Ca N Zn N Ca Ca N Zn N Ca Ca N Zn N Ca Ca N Zn N Ca Ca N Zn N Ca Ca N Zn N Ca Ca N Zn N Ca Ca N Zn N Ca Ca N Zn N Ca Sb Sb Sb Sb Te Sb Te Sb Te Sb Sb Sb Sb Te Sb Te Sb Te Sb Sb Sb Sb Te Sb Te Sb Te Sb Sb Sb Sb Te Sb Te Sb Te Sb Sb Sb Sb Te Sb Te Sb Te", "substrate_atoms": 120, "positions_from_the_learned_potential_A": [[-7.13, -7.12, 7.19], [-5.35, -5.34, 7.43], [-5.34, -5.34, 9.26], [-5.34, -5.35, 11.08], [-7.13, -7.13, 11.28], [-5.34, -5.34, 13.45], [-3.56, -3.56, 13.66], [-7.13, -7.13, 15.49], [-7.13, -7.13, 17.32], [-5.34, -5.34, 17.53], [-7.13, -7.13, 19.71], [-5.34, -5.34, 19.93], [-5.34, -5.34, 21.75], [-5.34, -5.34, 23.58], [-7.13, -7.13, 23.79], [-5.34, -5.35, 25.97], [-3.56, -3.56, 26.14], [-7.12, -7.14, 27.97], [-7.11, -7.17, 29.77], [-5.33, -5.36, 30.16], [-7.13, -3.56, 7.19], [-5.35, -1.78, 7.43], [-5.34, -1.78, 9.26], [-5.34, -1.78, 11.08], [-7.13, -3.56, 11.28], [-5.34, -1.78, 13.45], [-3.56, -0.0, 13.66], [-7.13, -3.56, 15.49], [-7.13, -3.56, 17.32], [-5.34, -1.78, 17.53], [-7.13, -3.56, 19.71], [-5.34, -1.78, 19.93], [-5.34, -1.78, 21.75], [-5.34, -1.78, 23.58], [-7.13, -3.56, 23.79], [-5.35, -1.78, 25.97], [-7.13, -10.69, 26.14], [-7.12, -3.58, 27.97], [-7.11, -3.61, 29.78], [-5.34, -1.8, 30.16], [-3.56, -7.12, 7.19], [-1.78, -5.34, 7.43], [-8.91, -5.34, 9.26], [-8.91, -5.35, 11.08], [-3.56, -7.13, 11.28], [-8.91, -5.34, 13.45], [-7.13, -3.56, 13.66], [-3.56, -7.13, 15.49], [-3.56, -7.13, 17.32], [-8.91, -5.34, 17.53], [-3.56, -7.13, 19.71], [-1.78, -5.34, 19.93], [-1.78, -5.34, 21.75], [-8.91, -5.34, 23.58], [-3.56, -7.13, 23.79], [-8.91, -5.34, 25.97], [-7.13, -3.56, 26.15], [-3.56, -7.13, 27.97], [-3.55, -7.13, 29.78], [-8.9, -5.36, 30.16], [-3.56, -3.56, 7.19], [-1.78, -1.78, 7.43], [-1.78, -1.78, 9.26], [-1.78, -1.78, 11.08], [-3.56, -3.56, 11.28], [-1.78, -1.78, 13.45], [-0.0, -0.0, 13.66], [-3.56, -3.56, 15.49], [-3.56, -3.56, 17.32], [-1.78, -1.78, 17.53], [-3.56, -3.56, 19.71], [-1.78, -1.78, 19.93], [-1.78, -1.78, 21.75], [-1.78, -1.78, 23.58], [-3.56, -3.56, 23.79], [-1.78, -1.78, 25.97], [-3.56, -10.69, 26.15], [-3.56, -3.56, 27.97], [-3.55, -3.55, 29.78], [-1.77, -1.8, 30.15], [-7.13, -10.69, 7.19], [-5.35, -8.91, 7.43], [-5.34, -8.91, 9.26], [-5.34, -8.91, 11.08], [-3.56, -0.0, 11.28], [-5.34, -8.91, 13.45], [-3.56, -7.13, 13.66], [-3.56, 0.0, 15.49], [-7.13, -10.69, 17.32], [-5.34, -8.91, 17.53], [-3.56, 0.0, 19.71], [-5.34, -8.91, 19.93], [-5.34, -8.91, 21.75], [-5.34, -8.91, 23.58], [-7.13, -10.69, 23.79], [-5.34, -8.91, 25.97], [-3.56, -7.13, 26.15], [-3.56, -0.01, 27.96], [-3.54, -0.02, 29.77], [-5.32, -8.92, 30.15], [-10.69, -10.69, 7.19], [-8.91, -8.91, 7.43], [-8.91, -8.91, 9.26], [-8.91, -8.91, 11.08], [-7.13, -0.0, 11.28], [-8.91, -8.91, 13.45], [-7.13, -7.13, 13.66], [-7.13, 0.0, 15.49], [-10.69, -10.69, 17.32], [-8.91, -8.91, 17.53], [-7.13, 0.0, 19.71], [-8.91, -8.91, 19.93], [-8.91, -8.91, 21.75], [-8.91, -8.91, 23.58], [-10.69, -10.69, 23.79], [-8.91, -8.91, 25.97], [-7.13, -7.12, 26.14], [-7.12, -0.01, 27.98], [-7.11, -0.02, 29.78], [-8.9, -8.93, 30.16], [-5.72, -0.09, 48.81], [-1.0, -0.09, 47.24], [-6.99, -2.22, 44.85], [-5.83, -0.09, 43.28], [-1.03, -0.09, 40.56], [-6.98, -2.23, 38.81], [-5.86, -0.09, 36.74], [-1.14, -0.1, 34.79], [-7.12, -2.21, 33.08], [-2.16, -2.23, 48.81], [-4.57, -2.22, 47.24], [-3.42, -4.36, 44.85], [-2.27, -2.23, 43.28], [-4.59, -2.23, 40.56], [-3.42, -4.37, 38.81], [-2.3, -2.23, 36.81], [-4.65, -2.19, 34.83], [-3.56, -4.39, 33.02], [-9.28, -6.5, 48.81], [-4.57, -6.5, 47.24], [-3.42, -8.64, 44.85], [-2.27, -6.5, 43.28], [-4.59, -6.5, 40.56], [-3.42, -8.64, 38.81], [-2.3, -6.52, 36.76], [-4.67, -6.47, 34.79], [-3.56, -8.66, 33.09], [-5.72, -4.36, 48.81], [-8.13, -4.36, 47.24], [-6.99, -6.5, 44.85], [-5.83, -4.36, 43.28], [-8.15, -4.36, 40.56], [-6.98, -6.51, 38.81], [-5.86, -4.35, 36.77], [-8.23, -4.42, 34.8], [-7.12, -6.49, 32.99], [-5.72, -8.64, 48.81], [-8.13, -8.64, 47.24], [-3.42, -0.08, 44.85], [-5.83, -8.64, 43.28], [-8.15, -8.64, 40.56], [-3.42, -0.09, 38.81], [-5.86, -8.64, 36.82], [-8.21, -8.67, 34.83], [-3.56, -0.1, 32.95]], "relaxed_positions_A": [[-7.13, -7.12, 7.19], [-5.35, -5.34, 7.43], [-5.34, -5.34, 9.26], [-5.34, -5.35, 11.08], [-7.13, -7.13, 11.28], [-5.34, -5.34, 13.45], [-3.56, -3.56, 13.66], [-7.13, -7.13, 15.49], [-7.13, -7.13, 17.32], [-5.34, -5.34, 17.53], [-7.13, -7.13, 19.71], [-5.34, -5.34, 19.93], [-5.34, -5.34, 21.75], [-5.34, -5.34, 23.58], [-7.13, -7.13, 23.79], [-5.34, -5.35, 25.98], [-3.56, -3.57, 26.16], [-7.12, -7.14, 27.99], [-7.11, -7.16, 29.8], [-5.33, -5.35, 30.15], [-7.13, -3.56, 7.19], [-5.35, -1.78, 7.43], [-5.34, -1.78, 9.26], [-5.34, -1.78, 11.08], [-7.13, -3.56, 11.28], [-5.34, -1.78, 13.45], [-3.56, 0.0, 13.66], [-7.13, -3.56, 15.49], [-7.13, -3.56, 17.32], [-5.34, -1.78, 17.53], [-7.13, -3.56, 19.71], [-5.34, -1.78, 19.93], [-5.34, -1.78, 21.75], [-5.34, -1.78, 23.58], [-7.13, -3.56, 23.79], [-5.34, -1.78, 25.98], [-7.12, -10.69, 26.16], [-7.12, -3.58, 27.99], [-7.11, -3.6, 29.8], [-5.34, -1.79, 30.15], [-3.56, -7.12, 7.19], [-1.78, -5.34, 7.43], [-8.91, -5.34, 9.26], [-8.91, -5.35, 11.08], [-3.56, -7.13, 11.28], [-8.91, -5.34, 13.45], [-7.13, -3.56, 13.66], [-3.56, -7.13, 15.49], [-3.56, -7.13, 17.32], [-8.91, -5.34, 17.53], [-3.56, -7.13, 19.71], [-1.78, -5.34, 19.93], [-1.78, -5.34, 21.75], [-8.91, -5.34, 23.58], [-3.56, -7.13, 23.79], [-8.91, -5.35, 25.98], [-7.13, -3.56, 26.16], [-3.56, -7.13, 27.99], [-3.55, -7.12, 29.8], [-8.9, -5.36, 30.15], [-3.56, -3.56, 7.19], [-1.78, -1.78, 7.43], [-1.78, -1.78, 9.26], [-1.78, -1.78, 11.08], [-3.56, -3.56, 11.28], [-1.78, -1.78, 13.45], [0.0, 0.0, 13.66], [-3.56, -3.56, 15.49], [-3.56, -3.56, 17.32], [-1.78, -1.78, 17.53], [-3.56, -3.56, 19.71], [-1.78, -1.78, 19.93], [-1.78, -1.78, 21.75], [-1.78, -1.78, 23.58], [-3.56, -3.56, 23.79], [-1.78, -1.78, 25.98], [-3.56, -10.69, 26.16], [-3.56, -3.56, 27.99], [-3.55, -3.55, 29.8], [-1.76, -1.79, 30.14], [-7.13, -10.69, 7.19], [-5.35, -8.91, 7.43], [-5.34, -8.91, 9.26], [-5.34, -8.91, 11.08], [-3.56, -0.0, 11.28], [-5.34, -8.91, 13.45], [-3.56, -7.13, 13.66], [-3.56, 0.0, 15.49], [-7.13, -10.69, 17.32], [-5.34, -8.91, 17.53], [-3.56, 0.0, 19.71], [-5.34, -8.91, 19.93], [-5.34, -8.91, 21.75], [-5.34, -8.91, 23.58], [-7.13, -10.69, 23.79], [-5.34, -8.91, 25.98], [-3.56, -7.13, 26.16], [-3.56, -0.0, 27.99], [-3.55, -0.01, 29.8], [-5.32, -8.92, 30.14], [-10.69, -10.69, 7.19], [-8.91, -8.91, 7.43], [-8.91, -8.91, 9.26], [-8.91, -8.91, 11.08], [-7.13, -0.0, 11.28], [-8.91, -8.91, 13.45], [-7.13, -7.13, 13.66], [-7.13, 0.0, 15.49], [-10.69, -10.69, 17.32], [-8.91, -8.91, 17.53], [-7.13, 0.0, 19.71], [-8.91, -8.91, 19.93], [-8.91, -8.91, 21.75], [-8.91, -8.91, 23.58], [-10.69, -10.69, 23.79], [-8.91, -8.91, 25.98], [-7.13, -7.13, 26.16], [-7.12, -0.01, 27.99], [-7.11, -0.02, 29.8], [-8.9, -8.92, 30.15], [-5.71, -0.09, 48.84], [-0.99, -0.09, 47.27], [-6.98, -2.22, 44.88], [-5.82, -0.09, 43.31], [-1.02, -0.09, 40.59], [-6.98, -2.23, 38.84], [-5.86, -0.09, 36.76], [-1.13, -0.09, 34.79], [-7.13, -2.22, 33.08], [-2.15, -2.23, 48.84], [-4.56, -2.23, 47.27], [-3.41, -4.36, 44.88], [-2.26, -2.23, 43.31], [-4.58, -2.23, 40.59], [-3.41, -4.37, 38.84], [-2.3, -2.23, 36.82], [-4.67, -2.19, 34.85], [-3.56, -4.39, 33.04], [-9.27, -6.5, 48.84], [-4.56, -6.5, 47.27], [-3.41, -8.64, 44.88], [-2.26, -6.5, 43.31], [-4.58, -6.5, 40.59], [-3.41, -8.65, 38.84], [-2.29, -6.51, 36.78], [-4.68, -6.46, 34.81], [-3.57, -8.65, 33.09], [-5.71, -4.36, 48.84], [-8.12, -4.36, 47.27], [-6.98, -6.5, 44.88], [-5.82, -4.37, 43.31], [-8.14, -4.37, 40.59], [-6.98, -6.51, 38.84], [-5.86, -4.36, 36.8], [-8.24, -4.41, 34.82], [-7.12, -6.49, 33.03], [-5.71, -8.64, 48.84], [-8.12, -8.64, 47.27], [-3.41, -0.09, 44.88], [-5.82, -8.64, 43.31], [-8.14, -8.64, 40.59], [-3.41, -0.09, 38.84], [-5.86, -8.64, 36.83], [-8.23, -8.66, 34.86], [-3.56, -0.1, 32.99]], "largest_force_eV_per_A": 0.019}, "notes_on_the_results": {"warnings": ["The Fermi level has reached r²SCAN's own valence band, whose carriers hold it back, so the barriers are less sure. The edges are read just behind the relaxed atoms.", "Sb₂Te has few states at its Fermi level, which its faces, strain or doping can therefore move, and it's calculated without spin–orbit coupling."]}, "run_times": ["structure search with the learned potential PET-MAD and D3 (165 atoms): 164 s on 16 vCPUs (Intel Xeon).", "r²SCAN+rVV10 potentials and edges of a bulk crystal in our DFT code (5 atoms): 7 s on 16 vCPUs (Intel Xeon).", "HSE06 band edges of a bulk crystal in our DFT code (5 atoms): 6 s on 16 vCPUs (AMD EPYC).", "r²SCAN+rVV10 relaxation of a slab in our DFT code, 5 runs (45 to 165 atoms): 66 to 1,064 s each on 16 vCPUs (Intel Xeon).", "r²SCAN+rVV10 single point of a slab in our DFT code, 3 runs (120 to 165 atoms): 215 to 721 s each on 60 vCPUs (Intel Xeon).", "r²SCAN+rVV10 single point of a slab in our DFT code, 2 runs (45 atoms): 141 s each on 16 vCPUs (Intel Xeon)."]}